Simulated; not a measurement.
{"material": "I-4 ZnGa₂Se₄(001) on Fm-3m YN(100)", "family": "junctions of semiconductors and insulators", "design": {"substrate": "YN", "film": "ZnGa2Se4", "fit": 1}, "method": "One abrupt interface between two stoichiometric slabs in vacuum, at 0 K, with the film strained to the substrate. Indices are on the axes of each space group's standard setting. Each crystal was relaxed beforehand in r²SCAN+rVV10 in VASP. The learned potential PET-MAD ranked its faces and endings, and with D3 chose the arrangement, and but for magnetic metals and some other magnets set the film's thinning and inner displacements and each slab's far face, which DFT holds as they are. r²SCAN+rVV10 in our DFT code (PAW, 480 eV, dipole correction) relaxed up to 6 Å on each side of the interface, and the same atoms of each slab alone, for up to three pairs of endings. The values are those of the pair with the highest work of separation less the cost of its two cuts, which is the potential's less what the bare slabs gain in DFT. Band edges are those of the unstrained bulk crystals in HSE06, plus any spin–orbit shift from r²SCAN in VASP, lined up by the atoms' potentials in each slab's middle, and followed to the interface along any field there.", "check_against_measurements": {"summary": "The valence offsets were compared with published measurements on 103 pairs, whatever face was measured, and the conduction offsets on 40, many of them derived from measured gaps. They were 0.91 and 0.93 eV off (root mean square). Half of the valence offsets were within 0.38 eV, but 19 missed by over 1 eV, and the worst by 3.9 eV. Sorted afterwards, those with a face that is said to be made neutral by a partly filled plane, or with a warning of a field, did no better than predicting no change, and those with a gap of over 6 eV were about 1.2 eV off. The work and the dipole are unchecked. About a fifth of the library was added after this comparison: most of its magnets, ordered alloys and semimetals, every crystal of over 24 atoms, and those with Pr, Nd or a noble gas.", "properties": {"valence offset": {"bar": "missed, with a mean error in a change of 0.92 eV, against a bar of 0.35 and 1.76 for predicting no change", "least_change_taken_as_resolved": "0.95 eV"}, "conduction offset": {"bar": "missed, with a mean error in a change of 0.70 eV, against a bar of 0.35 and 1.42 for predicting no change", "least_change_taken_as_resolved": "0.95 eV"}}}, "known_limit": "Our DFT code often warns that a k-mesh, which is shifted off Γ, lacks the crystal's symmetry. For 107 bulk crystals with that warning, the HSE06 gaps were within 0.1 eV of VASP's. Its effect on the slabs is untested.", "warnings": ["Nothing tests how far the two crystals would react in time, or whether this interface could be grown. Other faces, endings or oxygen contents can give very different values."], "caution": "Some of these results are doubtful; see the notes after them.", "substrate": {"formula": "YN", "space_group": "Fm-3m", "lattice_lengths_A": [4.887, 4.887, 4.887], "face": "(100)", "cells_in_the_ending": 1, "outer_planes_before_relaxing": "YN, YN at 2.4 Å", "on_the_relaxed_bare_face": "each element's outermost atom lies at a depth of 0.0 Å for Y and 0.0 Å for N", "hse06_gap_eV": 1.06, "r2scan_rvv10_gap_without_spin_orbit_coupling_eV": 0.55, "spin_orbit_coupling_included": true, "bare_ionisation_energy_eV": 3.99, "bare_electron_affinity_eV": 2.92}, "film": {"formula": "ZnGa2Se4", "space_group": "I-4", "lattice_lengths_A": [5.533, 5.533, 10.876], "face": "(001)", "cells_in_the_ending": 2, "outer_planes_before_relaxing": "ZnGa, Se₄ at 1.4 Å, Ga₂ at 2.7 Å", "on_the_relaxed_bare_face": "each element's outermost atom lies at a depth of 0.0 Å for Zn, 0.0 Å for Ga and 0.1 Å for Se", "note": "The lattice lengths are the unstrained crystal's, and the bare levels the strained film's.", "hse06_gap_eV": 2.43, "r2scan_rvv10_gap_without_spin_orbit_coupling_eV": 2.05, "spin_orbit_coupling_included": true, "bare_ionisation_energy_eV": 5.62, "bare_electron_affinity_eV": 3.19}, "fit": "2 cells of ZnGa₂Se₄(001) on 5 of YN(100), with [110] along [01-3], in 59.7 Å² and 156 atoms; the film is strained by −1.2% and −1.2% in the plane and +1.4% along its normal", "values": {"valence_offset_eV": -0.12, "conduction_offset_eV": 1.25, "work_of_separation_J_per_m2": 1.54, "shortest_distance_across_A": 1.93, "interface_dipole_eV": 1.52, "alignment": "between types I and II, as the two valence edges are nearly level"}, "standard_errors": {}, "definitions": {"valence_offset_eV": "The film's valence edge less the substrate's.", "conduction_offset_eV": "The film's conduction edge less the substrate's.", "work_of_separation_J_per_m2": "The energy to part the interface into two relaxed slabs, with the film still strained.", "shortest_distance_across_A": "The shortest distance between an atom of the substrate and one of the film.", "interface_dipole_eV": "How far joining raises the film's levels against the substrate's, from where a common vacuum level puts them."}, "search": ["the learned potential PET-MAD, with D3's dispersion, relaxed 32 placings of 2 pairs of endings, and has a work of separation of 1.62 J/m² for this one", "YN ends, before relaxing and in one cell of its face, in YN, YN at 2.4 Å", "ZnGa₂Se₄(001) is made neutral by a partly filled outer plane, and ends, before relaxing and in 2 cells of its face, in ZnGa, Se₄ at 1.4 Å, Ga₂ at 2.7 Å"], "other_endings": ["in the same DFT with ZnGa₂Se₄ ending in Ga, Se₄ at 1.3 Å, Zn₂Ga₂ at 2.7 Å, which ranks 0.07 J/m² behind: valence offset −0.44 eV, conduction offset +0.92 eV, dipole +1.68 eV and work of separation 1.42 J/m², with a bare ionisation energy of 6.11 eV for ZnGa₂Se₄ and Ga–N nearest across (its joined cell's furthest atom, of Ga, moved 0.37 Å; less sure, for states deep in a bare slab's gap and a rearranged bare slab)"], "bonding": "shortest distance across 1.93 Å (Ga–N, the film's atom first); contacts within 1.17 times their covalent radii and 0.7 Å of both atoms' shortest: Ga–N 1.7 per nm² at 1.93 Å, Zn–N 1.7 per nm² at 2.02 Å, Se–Y 8.4 per nm² at 2.87–3.47 Å", "structure": {"cell_A": [[3.455, 6.911, 0.0], [-6.911, 3.455, 0.0], [0.0, 0.0, 60.48]], "symbols": "Y N Y N Y N Y N Y N Y N Y N Y N Y N Y N Y N Y N Y N Y N Y N Y N Y N Y N Y N Y N Y N Y N Y N Y N Y N Y N Y N Y N Y N Y N Y N Y N Y N Y N Y N Y N Y N Y N Y N Y N Y N Y N Y N Y N Y N Y N Y N Y N Y N Y N Zn Ga Se Se Se Se Ga Ga Se Se Se Se Zn Ga Zn Ga Se Se Se Se Ga Ga Se Se Se Se Zn Ga Zn Ga Se Se Se Se Ga Ga Se Se Se Se Zn Ga Zn Ga Se Se Se Se Ga Ga Se Se Se Se Zn Ga", "substrate_atoms": 100, "positions_from_the_learned_potential_A": [[-1.73, 5.18, 7.93], [-0.0, 6.91, 7.97], [-3.45, 3.46, 10.31], [-1.73, 5.18, 10.3], [-1.73, 5.18, 12.77], [-0.0, 3.46, 12.77], [-0.0, 6.91, 15.21], [-1.73, 5.18, 15.21], [-1.73, 5.18, 17.65], [-3.46, 6.91, 17.65], [-3.46, 3.46, 20.1], [-1.73, 5.18, 20.1], [-1.73, 5.18, 22.54], [-0.0, 3.46, 22.54], [-3.46, 3.46, 24.98], [-1.73, 5.18, 24.98], [-1.71, 5.17, 27.46], [-3.46, 6.91, 27.45], [-3.5, 3.42, 29.83], [-1.76, 5.18, 29.9], [-1.73, 8.64, 7.93], [-3.46, 3.45, 7.97], [-3.45, 6.91, 10.31], [-1.73, 8.64, 10.3], [-1.73, 8.64, 12.77], [-0.0, 6.91, 12.77], [-3.46, 3.46, 15.21], [-1.73, 8.64, 15.21], [-1.73, 8.64, 17.65], [-3.46, 10.37, 17.65], [-3.46, 6.91, 20.1], [-1.73, 8.64, 20.1], [-1.73, 8.64, 22.54], [-0.0, 6.91, 22.54], [-3.46, 6.91, 24.98], [-1.73, 8.64, 24.98], [-1.73, 8.63, 27.43], [3.44, 6.89, 27.47], [-3.44, 6.88, 29.83], [-1.73, 8.62, 29.72], [-5.18, 5.18, 7.93], [-3.46, 6.91, 7.97], [-6.91, 3.46, 10.31], [-5.19, 5.18, 10.3], [-5.18, 5.18, 12.77], [-3.46, 3.46, 12.77], [-3.46, 6.91, 15.21], [-5.18, 5.18, 15.21], [-5.18, 5.18, 17.65], [-0.0, 3.46, 17.65], [0.0, 0.0, 20.1], [-5.18, 5.18, 20.1], [-5.18, 5.18, 22.54], [-3.46, 3.46, 22.54], [0.0, 0.0, 24.98], [-5.18, 5.18, 24.98], [-5.17, 5.18, 27.42], [-0.0, 3.5, 27.48], [-6.82, 3.51, 29.89], [-5.24, 5.21, 29.7], [1.73, 5.18, 7.93], [3.45, 6.91, 7.97], [0.0, 3.46, 10.31], [1.72, 5.18, 10.3], [1.73, 5.18, 12.77], [-3.46, 6.91, 12.77], [-3.46, 10.37, 15.21], [1.73, 5.18, 15.21], [1.73, 5.18, 17.65], [-0.0, 6.91, 17.65], [-0.0, 3.46, 20.1], [1.73, 5.18, 20.1], [1.73, 5.18, 22.54], [-3.46, 6.91, 22.54], [-0.0, 3.46, 24.98], [1.73, 5.18, 24.98], [1.73, 5.19, 27.46], [0.01, 6.88, 27.51], [-0.03, 3.37, 29.86], [1.75, 5.14, 29.95], [-1.73, 1.73, 7.93], [-0.0, 3.45, 7.97], [0.0, 6.91, 10.31], [-1.73, 1.73, 10.3], [-1.73, 1.73, 12.77], [3.46, 6.91, 12.77], [-0.0, 3.46, 15.21], [-1.73, 1.73, 15.21], [-1.73, 1.73, 17.65], [-3.46, 3.46, 17.65], [-0.0, 6.91, 20.1], [-1.73, 1.73, 20.1], [-1.73, 1.73, 22.54], [3.46, 6.91, 22.54], [-0.0, 6.91, 24.98], [-1.73, 1.73, 24.98], [-1.73, 1.72, 27.42], [-3.46, 3.48, 27.41], [0.01, 7.02, 29.94], [-1.74, 1.78, 29.68], [-5.35, 4.31, 51.85], [1.22, 7.82, 51.85], [-0.93, 6.98, 52.4], [-2.37, 3.25, 52.47], [-5.31, 6.56, 52.38], [-3.73, 9.79, 52.55], [-0.39, 3.58, 51.22], [-2.52, 8.18, 51.06], [-1.34, 1.64, 49.57], [-4.96, 3.11, 49.63], [-3.37, 6.46, 49.57], [0.29, 5.19, 49.54], [-3.18, 2.32, 48.12], [0.26, 0.56, 48.12], [1.91, 4.07, 48.14], [-1.55, 5.82, 48.14], [-3.98, 9.21, 46.67], [0.98, 2.36, 46.67], [-2.26, 4.03, 46.67], [-0.75, 7.54, 46.67], [-4.09, 4.92, 45.38], [1.09, 6.65, 45.38], [-4.99, 3.09, 44.09], [-1.47, 1.58, 44.09], [0.2, 4.81, 44.09], [-3.2, 6.76, 44.09], [0.23, 0.6, 42.62], [-3.23, 2.33, 42.62], [-1.5, 5.79, 42.62], [1.95, 4.06, 42.62], [-0.53, 7.48, 41.15], [-2.47, 4.09, 41.15], [-5.71, 5.75, 41.15], [2.71, 5.82, 41.15], [-0.64, 3.19, 39.87], [-2.36, 8.38, 39.87], [-1.53, 1.36, 38.58], [-4.93, 3.3, 38.58], [-3.26, 6.54, 38.58], [0.25, 5.03, 38.58], [-3.2, 2.39, 37.1], [0.21, 0.55, 37.11], [1.89, 3.96, 37.13], [-1.49, 5.85, 37.13], [-4.02, 9.11, 35.69], [0.92, 2.3, 35.59], [-2.29, 4.16, 35.67], [-0.74, 7.6, 35.61], [-4.05, 5.17, 34.27], [0.96, 6.41, 34.44], [-3.91, 3.44, 32.66], [1.9, 7.46, 32.5], [-0.05, 4.43, 33.14], [-3.18, 7.16, 32.9], [-2.08, 5.05, 31.9], [1.88, 5.11, 31.88]], "relaxed_positions_A": [[-1.73, 5.18, 7.93], [-0.0, 6.91, 7.97], [-3.45, 3.46, 10.31], [-1.73, 5.18, 10.3], [-1.73, 5.18, 12.77], [0.0, 3.46, 12.77], [0.0, 6.91, 15.21], [-1.73, 5.18, 15.21], [-1.73, 5.18, 17.65], [-3.46, 6.91, 17.65], [-3.46, 3.46, 20.1], [-1.73, 5.18, 20.1], [-1.73, 5.18, 22.54], [0.0, 3.46, 22.54], [-3.46, 3.46, 24.98], [-1.73, 5.18, 24.98], [-1.72, 5.17, 27.44], [-3.45, 6.91, 27.44], [-3.5, 3.42, 29.82], [-1.76, 5.18, 29.9], [-1.73, 8.64, 7.93], [-3.46, 3.45, 7.97], [-3.45, 6.91, 10.31], [-1.73, 8.64, 10.3], [-1.73, 8.64, 12.77], [0.0, 6.91, 12.77], [-3.46, 3.46, 15.21], [-1.73, 8.64, 15.21], [-1.73, 8.64, 17.65], [-3.46, 10.37, 17.65], [-3.46, 6.91, 20.1], [-1.73, 8.64, 20.1], [-1.73, 8.64, 22.54], [0.0, 6.91, 22.54], [-3.46, 6.91, 24.98], [-1.73, 8.64, 24.98], [-1.74, 8.63, 27.42], [3.44, 6.89, 27.45], [-3.44, 6.88, 29.82], [-1.72, 8.62, 29.71], [-5.18, 5.18, 7.93], [-3.46, 6.91, 7.97], [-6.91, 3.46, 10.31], [-5.19, 5.18, 10.3], [-5.18, 5.18, 12.77], [-3.46, 3.46, 12.77], [-3.46, 6.91, 15.21], [-5.18, 5.18, 15.21], [-5.18, 5.18, 17.65], [0.0, 3.46, 17.65], [0.0, 0.0, 20.1], [-5.18, 5.18, 20.1], [-5.18, 5.18, 22.54], [-3.46, 3.46, 22.54], [0.0, 0.0, 24.98], [-5.18, 5.18, 24.98], [-5.17, 5.18, 27.41], [-0.0, 3.49, 27.46], [-6.82, 3.51, 29.88], [-5.24, 5.21, 29.69], [1.73, 5.18, 7.93], [3.45, 6.91, 7.97], [0.0, 3.46, 10.31], [1.72, 5.18, 10.3], [1.73, 5.18, 12.77], [-3.46, 6.91, 12.77], [-3.46, 10.37, 15.21], [1.73, 5.18, 15.21], [1.73, 5.18, 17.65], [0.0, 6.91, 17.65], [0.0, 3.46, 20.1], [1.73, 5.18, 20.1], [1.73, 5.18, 22.54], [-3.46, 6.91, 22.54], [0.0, 3.46, 24.98], [1.73, 5.18, 24.98], [1.72, 5.19, 27.45], [0.01, 6.88, 27.49], [-0.03, 3.37, 29.85], [1.76, 5.13, 29.94], [-1.73, 1.73, 7.93], [-0.0, 3.45, 7.97], [0.0, 6.91, 10.31], [-1.73, 1.73, 10.3], [-1.73, 1.73, 12.77], [3.46, 6.91, 12.77], [0.0, 3.46, 15.21], [-1.73, 1.73, 15.21], [-1.73, 1.73, 17.65], [-3.46, 3.46, 17.65], [0.0, 6.91, 20.1], [-1.73, 1.73, 20.1], [-1.73, 1.73, 22.54], [3.46, 6.91, 22.54], [0.0, 6.91, 24.98], [-1.73, 1.73, 24.98], [-1.73, 1.71, 27.42], [-3.46, 3.47, 27.4], [0.0, 7.04, 29.93], [-1.74, 1.78, 29.67], [-5.34, 4.32, 51.86], [1.23, 7.82, 51.86], [-0.93, 6.98, 52.41], [-2.37, 3.25, 52.48], [-5.31, 6.56, 52.39], [-3.73, 9.79, 52.56], [-0.39, 3.58, 51.23], [-2.52, 8.19, 51.07], [-1.34, 1.65, 49.58], [-4.96, 3.12, 49.64], [-3.36, 6.47, 49.58], [0.3, 5.19, 49.55], [-3.18, 2.32, 48.13], [0.26, 0.57, 48.13], [1.92, 4.08, 48.15], [-1.54, 5.82, 48.15], [-3.98, 9.22, 46.68], [0.98, 2.37, 46.68], [-2.25, 4.03, 46.68], [-0.74, 7.55, 46.68], [-4.09, 4.93, 45.39], [1.09, 6.66, 45.39], [-4.98, 3.09, 44.1], [-1.47, 1.58, 44.1], [0.2, 4.82, 44.1], [-3.2, 6.77, 44.1], [0.23, 0.61, 42.63], [-3.23, 2.34, 42.63], [-1.5, 5.79, 42.63], [1.96, 4.07, 42.63], [-0.53, 7.49, 41.16], [-2.47, 4.09, 41.16], [-5.71, 5.76, 41.16], [2.71, 5.82, 41.16], [-0.63, 3.2, 39.88], [-2.36, 8.38, 39.88], [-1.53, 1.36, 38.59], [-4.93, 3.31, 38.59], [-3.26, 6.55, 38.59], [0.26, 5.04, 38.59], [-3.19, 2.39, 37.1], [0.21, 0.55, 37.11], [1.9, 3.97, 37.13], [-1.49, 5.85, 37.14], [-4.01, 9.11, 35.69], [0.92, 2.3, 35.6], [-2.3, 4.17, 35.67], [-0.74, 7.6, 35.62], [-4.06, 5.17, 34.24], [0.97, 6.42, 34.44], [-3.89, 3.43, 32.66], [1.89, 7.47, 32.5], [-0.04, 4.43, 33.16], [-3.18, 7.14, 32.9], [-2.06, 5.05, 31.9], [1.87, 5.11, 31.86]], "largest_force_eV_per_A": 0.025}, "notes_on_the_results": {"warnings": ["ZnGa₂Se₄'s bare levels, and so the dipole, are those of its partly filled plane, and may be far from a real surface's. So may the line-up, where the crystals hardly bond.", "The joined cell has rearranged, moving an atom of Se in ZnGa₂Se₄ by 1.2 Å, and another search could end elsewhere.", "Alone, the slab of ZnGa₂Se₄ has rearranged, moving an atom of Zn by 1.4 Å, much as in the joined cell. Its bare levels are that slab's, and the work is measured against it."]}, "run_times": ["structure search with the learned potential PET-MAD and D3 (156 atoms): 308 s on 16 vCPUs (AMD EPYC).", "r²SCAN+rVV10 potentials and edges of a bulk crystal in our DFT code, 2 runs (2 to 7 atoms): 4 to 11 s each on 16 vCPUs (AMD EPYC).", "HSE06 band edges of a bulk crystal in our DFT code, 2 runs (2 to 7 atoms): 5 to 11 s each on 16 vCPUs (AMD EPYC).", "r²SCAN+rVV10 relaxation of a slab in our DFT code, 5 runs (56 to 156 atoms): 45 to 400 s each on 16 vCPUs (AMD EPYC, Intel Xeon).", "r²SCAN+rVV10 single point of a slab in our DFT code, 5 runs (56 to 156 atoms): 71 to 639 s each on 16 vCPUs (AMD EPYC, Intel Xeon)."]}